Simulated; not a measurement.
{"property": "binding of a point defect to a dislocation", "host": "W", "host_structure": "bcc", "dislocation": "⟨100⟩ edge dislocation", "burgers_vector": "⟨100⟩, 3.15 Å long", "line": "⟨011⟩", "glide_plane": "{011}", "defect": "Mo in place of W", "series": ["Substitutes for W, and its vacancy, at the ⟨100⟩ edge dislocation in W, by defect", "Mo in place of W at the dislocations of W, by dislocation", "Substitutional Mo at the ⟨100⟩ edge dislocation in bcc elements, by host"], "definition": "The defect's energy in the perfect crystal less that at its best place found at the core, each over the same cell without it, so that a positive value means attraction. The defect is defined by the atoms added and removed, and may take any shape.", "cell": "A periodic cell of 588 atoms, 8.9 Å long along the line, has two straight dislocations of opposite sign. Each lies 20 Å from the nearest other, and the cell was strained to cancel its mean normal stresses across the line, which leaves shear stresses of up to 0.7 GPa. One dislocation takes the defect.", "method": "Plane-wave PAW DFT in our DFT code, at 0 K, with no vibrations or spin–orbit coupling. Every run has a cutoff of 330 eV (the middle of its fade, and below the program's default for many elements), with our DFT code's larger frozen core for W, and Gaussian smearing of 0.25 eV. PBEsol relaxed the structures, at its own lattice. The values in r²SCAN and RPBE are single points on those, scaled to each one's own volume. Each supercell's energy follows our DFT code's search for lower electronic states, magnetic ones included. The reference is a perfect supercell of 252 atoms with the same length along the line. Forces are under 0.02 eV/Å, with the atoms over 11 Å across the line from the defect held, on a 1×1×2 k-mesh that is shifted by a quarter step. Half-shifted meshes of 2×2×7 and 3×3×7 in the two cells, run from the same moments with no new search, change PBEsol's binding by +0.00 eV, which is added to each method's value. They also decide between places within 0.08 eV.", "search": "At the core the learned potential PET-MAD made 47 relaxations, from unlike sites and from random leaps. DFT relaxed 4 structures: the lowest of those and some sites picked for their strain or bonding. The perfect crystal was searched likewise, with 1 in DFT.", "known_errors": "This kind of calculation narrowly missed its check against measurements. r²SCAN gave 9 of 13 bindings within a factor of 1.5 (median error 18%), while H in Al, N in Fe, O in Ta and Ag in Al were 36 to 70% too weak. Differences between like cases had 13 of 16 signs right, but a median error of 53%, where 50% was allowed. That covers only the hosts Al, Fe, Ni, Cu, Ag, Ta and W. In a test with embedded-atom potentials, this cell bound a vacancy 3% more strongly in W and 0% more strongly in Fe than a cell over twice as wide. In 5 DFT repeats, a line at least half as long again changed the binding by 0.015 eV (3%) on average. In 11 random cases, a search twice as wide and from another seed changed none by over 0.03 eV (3%). On nine bindings in Al, Cu, Mo and W, eight of them in smaller cells, r²SCAN in VASP differed by 0.012 eV (2%) on average, and by at most 0.035 eV (9%). On 27 in Al, Nb and Ta it differed by 0.029 eV (4%) on average, and most for Fe, whose moments differed too: by 0.12 eV (14%) in Ta, and by 0.23 eV in Nb, where our DFT code found no binding. In 58 tests of r²SCAN, PBEsol and RPBE on small cells, these settings gave forces within 0.5% of those at 600 eV with the default cores.", "binding_energy_eV": {"PBEsol": 0.2, "r²SCAN": 0.24, "RPBE": 0.21}, "agreement": "All find attraction. They span 0.04 eV, or 18% of their mean size.", "by_place": {"about": "PBEsol's binding at each unlike place that it relaxed, on the relaxations' mesh, plus the finer meshes' change of the best place's binding. So the other rows can be 0.1 eV off.", "columns": ["x from the core's middle (Å)", "y", "the clean site's volume (% over the crystal's)", "nearest atoms", "binding (eV)"], "rows": [[1.5, 1.0, 24.5, "8 W at 2.53–3.09 Å", 0.2], [-1.4, 1.2, 22.4, "8 W at 2.56–3.07 Å", 0.14], [0.8, -1.4, -5.7, "11 W at 2.55–3.10 Å", 0.13], [16.0, -0.6, -0.1, "14 W at 2.71–3.16 Å", 0.0, "between the dislocations"]]}, "structures_in_PBEsol": {"about": "Of the main states. Atoms are given in Å from the guest, with z along the line, and at the core y normal to {011}. The crystal's nearest neighbours are 2.73 Å apart. A Löwdin charge depends on its basis, and suits only a comparison of the two places.", "clean_core": {"atoms_unlike_the_crystal's_by_common_neighbour_analysis_in_4.46_ang_of_line": {"other": 10}}, "at_the_core": {"ang_from_the_core's_middle": 1.8, "side": "away from the extra half-plane (stretched)", "clean_site's_Voronoi_volume_percent_over_the_crystal's": 24.5, "nearest_atoms": "8 W at 2.53–3.09 Å", "ang_off_its_site": 0.01, "host_atoms_that_moved_over_0.3_bonds": 0, "Lowdin_charge_e": 0.13, "moment_added_to_the_cell_muB": 0.0, "atoms": ["Mo 0.00 0.00 0.00", "W -0.71 -2.43 0.00", "W 1.28 2.23 0.00", "W 1.67 0.10 2.23", "W 1.67 0.10 -2.23", "W -2.15 2.04 0.00", "W 2.15 -2.15 0.00", "W -0.49 2.09 2.23", "W -0.49 2.09 -2.23", "W 0.68 -2.27 2.23", "W 0.68 -2.27 -2.24", "W 3.29 0.19 0.00", "W -2.91 0.24 2.23", "W -2.91 0.24 -2.24", "W -2.08 -2.26 2.23", "W -2.08 -2.26 -2.23", "W -3.48 -2.09 0.00"]}, "in_the_perfect_crystal": {"nearest_atoms": "14 W at 2.73–3.15 Å", "ang_off_its_site": 0.0, "host_atoms_that_moved_over_0.3_bonds": 0, "Lowdin_charge_e": 0.15, "moment_added_to_the_cell_muB": 0.0, "atoms": ["Mo 0.00 0.00 0.00", "W 1.58 2.23 0.00", "W -1.58 2.23 0.00", "W 1.58 0.00 2.23", "W 1.58 -2.23 0.00", "W -1.58 -2.23 0.00", "W 1.58 0.00 -2.23", "W -1.58 0.00 -2.23", "W -1.58 0.00 2.23", "W 0.00 2.23 -2.23", "W 3.15 0.00 0.00", "W 0.00 2.23 2.23", "W 0.00 -2.23 2.23", "W -3.15 0.00 0.00", "W 0.00 -2.23 -2.23"]}}, "run_times": ["PBEsol relaxation of the host alone in the dipole's cell, with a search for lower electronic states, in our DFT code (588 atoms): 131 s on one H200.", "a search of a defect's sites and shapes, with the learned potential PET-MAD, 2 runs (252 to 588 atoms): 72 to 178 s each on 16 vCPUs (AMD EPYC).", "PBEsol relaxation of the defect in the dipole's cell, with a search for lower electronic states, in our DFT code, 4 runs (588 atoms): 114 to 125 s each on one H100.", "PBEsol single point of the host alone in the dipole's cell, on a finer mesh, in our DFT code (588 atoms): 66 s on one H200.", "PBEsol single point of the defect in the dipole's cell, on a finer mesh, in our DFT code, 3 runs (588 atoms): 71 to 73 s each on one H100.", "r²SCAN single point of the defect in the dipole's cell, with a search for lower electronic states, in our DFT code (588 atoms): 190 s on one H100.", "r²SCAN single point of the host alone in the dipole's cell, with a search for lower electronic states, in our DFT code (588 atoms): 182 s on one H200.", "RPBE single point of the defect in the dipole's cell, with a search for lower electronic states, in our DFT code (588 atoms): 106 s on one H100.", "RPBE single point of the host alone in the dipole's cell, with a search for lower electronic states, in our DFT code (588 atoms): 100 s on one H200.", "PBEsol relaxation of the host alone in the perfect supercell, with a search for lower electronic states, in our DFT code (252 atoms): 553 s on 16 vCPUs (AMD EPYC).", "PBEsol relaxation of the defect in the perfect supercell, with a search for lower electronic states, in our DFT code (252 atoms): 27 s on one H100.", "PBEsol single point of the host alone in the perfect supercell, on a finer mesh, in our DFT code (252 atoms): 38 s on one H200.", "PBEsol single point of the defect in the perfect supercell, on a finer mesh, in our DFT code (252 atoms): 29 s on one H100.", "r²SCAN single point of the defect in the perfect supercell, with a search for lower electronic states, in our DFT code (252 atoms): 38 s on one H100.", "r²SCAN single point of the host alone in the perfect supercell, with a search for lower electronic states, in our DFT code (252 atoms): 1,137 s on 16 vCPUs (AMD EPYC).", "RPBE single point of the defect in the perfect supercell, with a search for lower electronic states, in our DFT code (252 atoms): 22 s on one H100.", "RPBE single point of the host alone in the perfect supercell, with a search for lower electronic states, in our DFT code (252 atoms): 642 s on 16 vCPUs (AMD EPYC)."]}